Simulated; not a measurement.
{"formula": "La2NH3", "space_group": "C2/m", "property": "Bader charges", "method": {"name": "r²SCAN, with Bader's analysis of the density", "program": "our DFT code", "known_error": "In our tests on over 100 crystals, our DFT code's and VASP's mean charges of an element differed by 0.01 e in the median, and by about 0.3 e at most, in perchlorates, where our DFT code's match a calculation with all the electrons."}, "notes": ["A Bader charge is not an oxidation state: in a salt it's usually smaller, and in an alloy it also counts how the atoms share the space.", "Our own script averages the atoms' charges, and gives any maximum of the density on a bond between two like atoms of a non-metal or metalloid to those atoms.", "The remaining notes are on the crystal's structure and ground state.", "The gap in r²SCAN is typically 20 to 30% too narrow, by our tests."], "caution": "The crystal's structure or ground state is in some doubt; see the notes after the results.", "structure": {"cell": {"a": 13.685, "b": 4.052, "c": 7.13, "beta": 99.89}, "sites": [["La", "4i", 0.1095, 0, 0.3878], ["La", "4i", 0.3775, 0, 0.1405], ["N", "4i", 0.0665, 0, 0.6967], ["H", "4i", 0.1954, 0, 0.0868], ["H", "4i", 0.3128, 0, 0.4558], ["H", "4i", 0.4343, 0, 0.8212]], "relaxed_in": "r²SCAN", "starting_structure": "a guess, made by putting other elements into another crystal's structure, and relaxing or resizing it with learned potentials"}, "values": {"mean_charges_e": {"La": 1.88, "N": -1.69, "H": -0.69}, "mean_basin_volumes_Å3": {"La": 21.8, "N": 18.6, "H": 11.7}}, "ground_state": {"method": "r²SCAN", "program": "our DFT code", "energy_above_hull_meV_per_atom": 0, "magnetic_order": "none"}, "notes_on_the_results": {"notes": ["The remaining notes are on the crystal's structure and ground state.", "Learned potentials relaxed some other structures of this formula and put them higher, and DFT didn't calculate them, so one may still be lower."]}, "run_times": {"this_property": ["Our DFT code, r²SCAN single point with Bader charges (12 atoms, 225 k-points): 26 s on 4 vCPUs (Intel Xeon)."]}}